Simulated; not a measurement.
{"material": "F-43m BeS(110) on Im-3 IrP₃(110)", "family": "junctions of semiconductors and insulators", "design": {"substrate": "IrP3", "film": "BeS", "fit": 1}, "method": "One abrupt interface between two stoichiometric slabs in vacuum, at 0 K, with the film strained to the substrate. Indices are on the axes of each space group's standard setting. Each crystal was relaxed beforehand in r²SCAN+rVV10 in VASP. The learned potential PET-MAD ranked its faces and endings, and with D3 chose the arrangement, and but for magnetic metals and some other magnets set the film's thinning and inner displacements and each slab's far face, which DFT holds as they are. r²SCAN+rVV10 in our DFT code (PAW, 480 eV, dipole correction) relaxed up to 6 Å on each side of the interface, and the same atoms of each slab alone, for up to three pairs of endings. The values are those of the pair with the highest work of separation less the cost of its two cuts, which is the potential's less what the bare slabs gain in DFT. Band edges are those of the unstrained bulk crystals in HSE06, plus any spin–orbit shift from r²SCAN in VASP, lined up by the atoms' potentials in each slab's middle, and followed to the interface along any field there.", "check_against_measurements": {"summary": "The valence offsets were compared with published measurements on 103 pairs, whatever face was measured, and the conduction offsets on 40, many of them derived from measured gaps. They were 0.91 and 0.93 eV off (root mean square). Half of the valence offsets were within 0.38 eV, but 19 missed by over 1 eV, and the worst by 3.9 eV. Sorted afterwards, those with a face that is said to be made neutral by a partly filled plane, or with a warning of a field, did no better than predicting no change, and those with a gap of over 6 eV were about 1.2 eV off. The work and the dipole are unchecked. About a fifth of the library was added after this comparison: most of its magnets, ordered alloys and semimetals, every crystal of over 24 atoms, and those with Pr, Nd or a noble gas.", "properties": {"valence offset": {"bar": "missed, with a mean error in a change of 0.92 eV, against a bar of 0.35 and 1.76 for predicting no change", "least_change_taken_as_resolved": "0.95 eV"}, "conduction offset": {"bar": "missed, with a mean error in a change of 0.70 eV, against a bar of 0.35 and 1.42 for predicting no change", "least_change_taken_as_resolved": "0.95 eV"}}}, "known_limit": "Our DFT code often warns that a k-mesh, which is shifted off Γ, lacks the crystal's symmetry. For 107 bulk crystals with that warning, the HSE06 gaps were within 0.1 eV of VASP's. Its effect on the slabs is untested.", "warnings": ["Nothing tests how far the two crystals would react in time, or whether this interface could be grown. Other faces, endings or oxygen contents can give very different values."], "caution": "Some of these results are doubtful; see the notes after them.", "substrate": {"formula": "IrP3", "space_group": "Im-3", "lattice_lengths_A": [8.019, 8.019, 8.019], "face": "(110)", "cells_in_the_ending": 1, "outer_planes_before_relaxing": "Ir, P₂ at 0.8 Å, P at 1.2 Å, P₂ at 2.0 Å (the cut goes through a plane of Ir₂, and leaves it partly filled, with Ir)", "on_the_relaxed_bare_face": "each element's outermost atom lies at a depth of 0.0 Å for Ir and 0.3 Å for P", "hse06_gap_eV": 0.7, "r2scan_rvv10_gap_without_spin_orbit_coupling_eV": 0.28, "spin_orbit_coupling_included": true, "bare_ionisation_energy_eV": 4.52, "bare_electron_affinity_eV": 3.82}, "film": {"formula": "BeS", "space_group": "F-43m", "lattice_lengths_A": [4.865, 4.865, 4.865], "face": "(110)", "cells_in_the_ending": 1, "outer_planes_before_relaxing": "BeS, BeS at 1.7 Å", "on_the_relaxed_bare_face": "each element's outermost atom lies at a depth of 0.0 Å for S and 0.5 Å for Be", "note": "The lattice lengths are the unstrained crystal's, and the bare levels the strained film's.", "hse06_gap_eV": 4.08, "r2scan_rvv10_gap_without_spin_orbit_coupling_eV": 3.53, "spin_orbit_coupling_included": false, "bare_ionisation_energy_eV": 6.96, "bare_electron_affinity_eV": 2.88}, "fit": "6 cells of BeS(110) on 2 of IrP₃(110), with [1-1-1] along [001], in 91.0 Å² and 260 atoms; the film is strained by −4.8% and −4.8% in the plane and +3.0% along its normal", "values": {"valence_offset_eV": -2.74, "conduction_offset_eV": 0.64, "work_of_separation_J_per_m2": 0.73, "shortest_distance_across_A": 2.11, "interface_dipole_eV": -0.3, "alignment": "straddling (type I), with the lower conduction edge in IrP₃ and the higher valence edge in IrP₃"}, "standard_errors": {}, "definitions": {"valence_offset_eV": "The film's valence edge less the substrate's.", "conduction_offset_eV": "The film's conduction edge less the substrate's.", "work_of_separation_J_per_m2": "The energy to part the interface into two relaxed slabs, with the film still strained.", "shortest_distance_across_A": "The shortest distance between an atom of the substrate and one of the film.", "interface_dipole_eV": "How far joining raises the film's levels against the substrate's, from where a common vacuum level puts them."}, "search": ["the learned potential PET-MAD, with D3's dispersion, relaxed 32 placings, and has a work of separation of 0.87 J/m² for this one", "IrP₃ ends, before relaxing and in one cell of its face, in Ir, P₂ at 0.8 Å, P at 1.2 Å, P₂ at 2.0 Å (the cut goes through a plane of Ir₂, and leaves it partly filled, with Ir)", "BeS ends, before relaxing and in one cell of its face, in BeS, BeS at 1.7 Å"], "other_endings": [], "bonding": "shortest distance across 2.11 Å (Be–P, the film's atom first); contacts within 1.17 times their covalent radii and 0.7 Å of both atoms' shortest: Be–P 2.2 per nm² at 2.11–2.37 Å, Be–Ir 1.1 per nm² at 2.22 Å, S–P 1.1 per nm² at 2.23 Å, S–Ir 3.3 per nm² at 2.42–2.57 Å", "structure": {"cell_A": [[4.63, 6.548, 0.0], [-9.26, 6.548, 0.0], [0.0, 0.0, 56.0]], "symbols": "Ir P P P P P P Ir Ir P P P P P P Ir Ir P P P P P P Ir Ir P P P P P P Ir Ir P P P P P P Ir Ir P P P P P P Ir Ir P P P P P P Ir Ir P P P P P P Ir Ir P P P P P P Ir Ir P P P P P P Ir Ir P P P P P P Ir Ir P P P P P P Ir Ir P P P P P P Ir Ir P P P P P P Ir Ir P P P P P P Ir Ir P P P P P P Ir Be S Be S Be S Be S Be S Be S Be S Be S Be S Be S Be S Be S Be S Be S Be S Be S Be S Be S Be S Be S Be S Be S Be S Be S Be S Be S Be S Be S Be S Be S Be S Be S Be S Be S Be S Be S Be S Be S Be S Be S Be S Be S Be S Be S Be S Be S Be S Be S Be S Be S Be S Be S Be S Be S Be S Be S Be S Be S Be S Be S Be S Be S Be S Be S Be S Be S", "substrate_atoms": 128, "positions_from_the_learned_potential_A": [[-5.73, 6.61, 7.2], [-6.83, 8.45, 7.74], [-5.24, 9.95, 7.81], [0.11, 4.9, 8.13], [-4.56, 6.79, 9.01], [-3.48, 8.72, 9.01], [-1.26, 5.83, 9.67], [-5.73, 11.44, 9.76], [1.16, 1.66, 9.72], [1.38, 3.98, 9.8], [-4.71, 9.58, 10.67], [-6.0, 7.76, 10.62], [0.05, 4.88, 11.36], [0.03, 1.42, 11.79], [3.32, 6.04, 11.79], [-1.16, 3.27, 12.6], [-5.79, 6.55, 12.6], [-4.66, 11.69, 13.39], [-7.94, 7.05, 13.39], [-4.66, 8.21, 13.82], [0.03, 3.52, 14.61], [1.32, 5.34, 14.61], [-5.95, 9.12, 15.4], [1.16, 1.64, 15.44], [3.47, 4.91, 15.44], [-3.31, 7.25, 15.47], [-0.03, 6.3, 16.26], [-1.32, 4.48, 16.26], [-4.6, 8.16, 17.05], [2.35, 4.68, 17.48], [1.0, 2.78, 17.48], [-5.79, 6.55, 18.27], [-1.16, 3.27, 18.27], [-6.98, 8.41, 19.06], [-5.63, 10.32, 19.06], [-0.03, 4.93, 19.49], [-4.6, 6.8, 20.28], [-3.31, 8.62, 20.28], [-1.32, 5.84, 21.07], [3.47, 4.91, 21.11], [1.16, 1.64, 21.11], [1.32, 3.98, 21.15], [-4.66, 9.57, 21.93], [-5.95, 7.75, 21.93], [0.03, 4.89, 22.72], [0.03, 1.41, 23.15], [3.31, 6.05, 23.15], [-1.15, 3.27, 23.91], [-5.79, 6.56, 23.97], [-4.66, 11.68, 24.78], [-7.91, 7.09, 24.8], [-4.66, 8.21, 25.28], [0.07, 3.49, 25.9], [1.38, 5.28, 25.82], [-5.9, 9.19, 26.91], [1.19, 1.7, 26.86], [3.46, 4.97, 26.82], [-3.33, 7.23, 26.99], [0.14, 6.13, 27.48], [-1.34, 4.48, 27.49], [-4.5, 8.37, 28.62], [1.78, 5.15, 28.75], [0.73, 3.03, 28.87], [-1.51, 3.2, 29.3], [1.21, 6.61, 7.2], [0.11, 8.45, 7.74], [-2.92, 3.4, 7.81], [-6.84, 4.9, 8.13], [2.38, 6.79, 9.01], [-1.16, 2.18, 9.01], [-8.21, 5.83, 9.67], [-3.42, 4.89, 9.76], [-1.16, 8.21, 9.72], [-5.57, 3.98, 9.8], [-2.39, 3.04, 10.67], [0.94, 7.76, 10.62], [-6.9, 4.88, 11.36], [-2.28, 7.97, 11.79], [-3.63, 6.04, 11.79], [-3.47, 9.82, 12.6], [1.16, 6.55, 12.6], [-2.35, 5.14, 13.39], [-1.0, 7.05, 13.39], [2.28, 8.21, 13.82], [-2.28, 10.07, 14.61], [-5.63, 5.34, 14.61], [1.0, 9.12, 15.4], [-1.16, 8.18, 15.44], [-3.47, 4.91, 15.44], [3.63, 7.25, 15.47], [-6.98, 6.3, 16.26], [-3.63, 11.03, 16.26], [-2.28, 1.62, 17.05], [-4.6, 4.68, 17.48], [-1.32, 9.32, 17.48], [1.16, 6.55, 18.27], [-3.47, 9.82, 18.27], [-0.03, 8.41, 19.06], [-3.31, 3.77, 19.06], [-6.98, 4.93, 19.49], [2.35, 6.8, 20.28], [-1.0, 2.07, 20.28], [-3.63, 12.39, 21.07], [-3.47, 4.91, 21.11], [-1.16, 8.18, 21.11], [-5.63, 3.98, 21.15], [-2.35, 3.02, 21.93], [1.0, 7.75, 21.93], [-2.28, 11.44, 22.72], [-2.28, 7.96, 23.15], [-3.63, 6.05, 23.15], [-3.47, 9.81, 23.97], [1.16, 6.52, 23.9], [-2.39, 5.13, 24.72], [-1.01, 7.0, 24.7], [2.3, 8.19, 25.05], [-2.25, 10.03, 25.94], [-5.63, 5.34, 25.97], [0.95, 9.13, 26.49], [-1.12, 8.11, 26.76], [-3.47, 4.89, 26.74], [-0.96, 0.75, 26.74], [-6.86, 6.32, 27.61], [-3.55, 11.13, 27.54], [2.15, 8.15, 28.06], [-3.93, 3.9, 29.06], [-1.1, 9.2, 28.71], [-3.02, 10.0, 29.44], [0.18, 1.3, 48.28], [-4.77, 10.39, 48.8], [-5.11, 11.34, 46.96], [-8.6, 6.48, 46.87], [0.29, 0.98, 45.11], [-4.75, 10.31, 45.15], [-5.11, 11.34, 43.37], [-8.6, 6.48, 43.37], [0.29, 0.97, 41.6], [-4.75, 10.3, 41.6], [-5.11, 11.34, 39.83], [-8.6, 6.48, 39.83], [0.29, 0.97, 38.06], [-4.75, 10.3, 38.06], [-5.11, 11.34, 36.29], [-8.6, 6.48, 36.29], [0.25, 1.01, 34.6], [-4.76, 10.28, 34.53], [-5.17, 11.34, 32.81], [-8.6, 6.43, 32.92], [0.22, 1.07, 31.42], [-4.86, 10.43, 30.96], [-4.45, 4.57, 48.28], [-0.14, 7.12, 48.8], [-0.48, 8.06, 46.96], [-3.97, 3.2, 46.87], [-4.34, 4.25, 45.11], [-0.12, 7.03, 45.15], [-0.48, 8.07, 43.37], [-3.97, 3.2, 43.37], [-4.34, 4.25, 41.6], [-0.12, 7.02, 41.6], [-0.48, 8.07, 39.83], [-3.97, 3.2, 39.83], [-4.34, 4.25, 38.06], [-0.12, 7.02, 38.06], [-0.48, 8.07, 36.29], [-3.97, 3.2, 36.29], [-4.32, 4.22, 34.51], [-0.11, 7.03, 34.47], [-0.44, 8.09, 32.66], [-3.99, 3.27, 32.66], [-4.38, 4.57, 31.02], [-0.16, 7.11, 30.82], [1.72, 6.75, 48.28], [1.4, 2.75, 48.8], [1.06, 3.7, 46.96], [2.2, 5.39, 46.87], [1.83, 6.44, 45.11], [1.43, 2.67, 45.15], [1.06, 3.7, 43.37], [2.2, 5.39, 43.37], [1.83, 6.43, 41.6], [1.43, 2.66, 41.6], [1.06, 3.7, 39.83], [2.2, 5.39, 39.83], [1.83, 6.43, 38.06], [1.43, 2.66, 38.06], [1.06, 3.7, 36.29], [2.2, 5.39, 36.29], [1.81, 6.41, 34.5], [1.42, 2.67, 34.48], [1.07, 3.68, 32.7], [2.16, 5.37, 32.65], [1.72, 6.37, 30.79], [1.6, 2.36, 30.8], [-2.91, 10.03, 48.28], [-3.23, 6.02, 48.8], [-3.57, 6.97, 46.96], [-2.43, 8.66, 46.87], [-2.8, 9.71, 45.11], [-3.2, 5.94, 45.15], [-3.57, 6.98, 43.37], [-2.43, 8.66, 43.37], [-2.8, 9.7, 41.6], [-3.2, 5.93, 41.6], [-3.57, 6.98, 39.83], [-2.43, 8.66, 39.83], [-2.8, 9.7, 38.06], [-3.2, 5.93, 38.06], [-3.57, 6.98, 36.29], [-2.43, 8.66, 36.29], [-2.79, 9.74, 34.61], [-3.18, 5.91, 34.52], [-3.55, 6.99, 32.8], [-2.4, 8.66, 32.91], [-2.95, 10.1, 31.69], [-3.23, 6.22, 30.95], [-1.37, 5.66, 48.28], [-1.69, 1.66, 48.8], [-2.02, 2.61, 46.96], [-0.89, 4.3, 46.87], [-1.26, 5.35, 45.11], [-1.66, 1.58, 45.15], [-2.03, 2.61, 43.37], [-0.89, 4.29, 43.37], [-1.26, 5.34, 41.6], [-1.66, 1.57, 41.6], [-2.03, 2.61, 39.83], [-0.89, 4.29, 39.83], [-1.26, 5.34, 38.06], [-1.66, 1.57, 38.06], [-2.03, 2.61, 36.29], [-0.89, 4.29, 36.29], [-1.23, 5.33, 34.51], [-1.7, 1.57, 34.51], [-2.07, 2.6, 32.75], [-0.87, 4.26, 32.67], [-1.39, 5.58, 31.18], [-1.64, 1.49, 31.01], [-6.0, 8.94, 48.28], [-6.32, 4.93, 48.8], [-6.65, 5.88, 46.96], [-5.52, 7.57, 46.87], [-5.89, 8.62, 45.11], [-6.29, 4.85, 45.15], [-6.66, 5.89, 43.37], [-5.52, 7.57, 43.37], [-5.89, 8.61, 41.6], [-6.29, 4.84, 41.6], [-6.66, 5.89, 39.83], [-5.52, 7.57, 39.83], [-5.89, 8.61, 38.06], [-6.29, 4.84, 38.06], [-6.66, 5.89, 36.29], [-5.52, 7.57, 36.29], [-5.89, 8.6, 34.52], [-6.26, 4.85, 34.54], [-6.65, 5.9, 32.8], [-5.51, 7.59, 32.71], [-5.59, 8.52, 30.81], [-6.39, 5.01, 30.94]], "relaxed_positions_A": [[-5.73, 6.61, 7.2], [-6.83, 8.45, 7.74], [-5.24, 9.95, 7.81], [0.11, 4.9, 8.13], [-4.56, 6.79, 9.01], [-3.48, 8.72, 9.01], [-1.26, 5.83, 9.67], [-5.73, 11.44, 9.76], [1.16, 1.66, 9.72], [1.38, 3.98, 9.8], [-4.71, 9.58, 10.67], [-6.0, 7.76, 10.62], [0.05, 4.88, 11.36], [0.03, 1.42, 11.79], [3.32, 6.04, 11.79], [-1.16, 3.27, 12.6], [-5.79, 6.55, 12.6], [-4.66, 11.69, 13.39], [-7.94, 7.05, 13.39], [-4.66, 8.21, 13.82], [0.03, 3.52, 14.61], [1.32, 5.34, 14.61], [-5.95, 9.12, 15.4], [1.16, 1.64, 15.44], [3.47, 4.91, 15.44], [-3.31, 7.25, 15.47], [-0.03, 6.3, 16.26], [-1.32, 4.48, 16.26], [-4.6, 8.16, 17.05], [2.35, 4.68, 17.48], [1.0, 2.78, 17.48], [-5.79, 6.55, 18.27], [-1.16, 3.27, 18.27], [-6.98, 8.41, 19.06], [-5.63, 10.32, 19.06], [-0.03, 4.93, 19.49], [-4.6, 6.8, 20.28], [-3.31, 8.62, 20.28], [-1.32, 5.84, 21.07], [3.47, 4.91, 21.11], [1.16, 1.64, 21.11], [1.32, 3.98, 21.15], [-4.66, 9.57, 21.93], [-5.95, 7.75, 21.93], [0.03, 4.89, 22.72], [0.03, 1.41, 23.15], [3.31, 6.05, 23.15], [-1.15, 3.27, 23.92], [-5.79, 6.56, 23.97], [-4.66, 11.69, 24.79], [-7.93, 7.07, 24.8], [-4.67, 8.22, 25.27], [0.06, 3.5, 25.91], [1.36, 5.3, 25.85], [-5.91, 9.19, 26.9], [1.18, 1.68, 26.85], [3.43, 4.99, 26.82], [-3.34, 7.24, 26.98], [0.15, 6.14, 27.56], [-1.32, 4.46, 27.47], [-4.5, 8.41, 28.62], [1.84, 5.1, 28.8], [0.78, 3.0, 28.89], [-1.48, 3.16, 29.3], [1.21, 6.61, 7.2], [0.11, 8.45, 7.74], [-2.92, 3.4, 7.81], [-6.84, 4.9, 8.13], [2.38, 6.79, 9.01], [-1.16, 2.18, 9.01], [-8.21, 5.83, 9.67], [-3.42, 4.89, 9.76], [-1.16, 8.21, 9.72], [-5.57, 3.98, 9.8], [-2.39, 3.04, 10.67], [0.94, 7.76, 10.62], [-6.9, 4.88, 11.36], [-2.28, 7.97, 11.79], [-3.63, 6.04, 11.79], [-3.47, 9.82, 12.6], [1.16, 6.55, 12.6], [-2.35, 5.14, 13.39], [-1.0, 7.05, 13.39], [2.28, 8.21, 13.82], [-2.28, 10.07, 14.61], [-5.63, 5.34, 14.61], [1.0, 9.12, 15.4], [-1.16, 8.18, 15.44], [-3.47, 4.91, 15.44], [3.63, 7.25, 15.47], [-6.98, 6.3, 16.26], [-3.63, 11.03, 16.26], [-2.28, 1.62, 17.05], [-4.6, 4.68, 17.48], [-1.32, 9.32, 17.48], [1.16, 6.55, 18.27], [-3.47, 9.82, 18.27], [-0.03, 8.41, 19.06], [-3.31, 3.77, 19.06], [-6.98, 4.93, 19.49], [2.35, 6.8, 20.28], [-1.0, 2.07, 20.28], [-3.63, 12.39, 21.07], [-3.47, 4.91, 21.11], [-1.16, 8.18, 21.11], [-5.63, 3.98, 21.15], [-2.35, 3.02, 21.93], [1.0, 7.75, 21.93], [-2.28, 11.44, 22.72], [-2.28, 7.96, 23.15], [-3.63, 6.05, 23.15], [-3.47, 9.82, 23.97], [1.16, 6.53, 23.9], [-2.37, 5.14, 24.72], [-1.01, 7.01, 24.71], [2.29, 8.2, 25.06], [-2.28, 10.03, 25.97], [-5.64, 5.34, 25.99], [0.93, 9.14, 26.51], [-1.15, 8.12, 26.78], [-3.46, 4.9, 26.75], [-1.02, 0.78, 26.74], [-6.86, 6.34, 27.62], [-3.58, 11.17, 27.57], [2.09, 8.15, 28.11], [-3.91, 3.88, 29.06], [-1.1, 9.12, 28.82], [-3.0, 10.0, 29.41], [0.24, 1.29, 48.33], [-4.71, 10.38, 48.85], [-5.05, 11.33, 47.02], [-8.54, 6.47, 46.93], [0.35, 0.97, 45.16], [-4.69, 10.3, 45.2], [-5.05, 11.34, 43.42], [-8.54, 6.47, 43.42], [0.35, 0.97, 41.65], [-4.68, 10.29, 41.65], [-5.05, 11.34, 39.88], [-8.54, 6.47, 39.88], [0.35, 0.97, 38.11], [-4.68, 10.29, 38.11], [-5.05, 11.34, 36.34], [-8.54, 6.47, 36.34], [0.31, 1.0, 34.64], [-4.69, 10.28, 34.6], [-5.09, 11.32, 32.85], [-8.55, 6.43, 32.97], [0.3, 1.02, 31.42], [-4.81, 10.43, 31.01], [-4.39, 4.57, 48.33], [-0.08, 7.11, 48.85], [-0.42, 8.06, 47.02], [-3.91, 3.2, 46.93], [-4.28, 4.25, 45.16], [-0.06, 7.03, 45.2], [-0.42, 8.06, 43.42], [-3.91, 3.2, 43.42], [-4.28, 4.24, 41.65], [-0.05, 7.02, 41.65], [-0.42, 8.06, 39.88], [-3.91, 3.2, 39.88], [-4.28, 4.24, 38.11], [-0.05, 7.02, 38.11], [-0.42, 8.06, 36.34], [-3.91, 3.2, 36.34], [-4.26, 4.23, 34.54], [-0.05, 7.03, 34.53], [-0.38, 8.08, 32.7], [-3.93, 3.27, 32.71], [-4.33, 4.56, 31.02], [-0.04, 7.07, 30.89], [1.78, 6.75, 48.33], [1.46, 2.74, 48.85], [1.12, 3.69, 47.02], [2.26, 5.38, 46.93], [1.89, 6.43, 45.16], [1.49, 2.66, 45.2], [1.12, 3.7, 43.42], [2.26, 5.38, 43.42], [1.89, 6.42, 41.65], [1.49, 2.65, 41.65], [1.12, 3.7, 39.88], [2.26, 5.38, 39.88], [1.89, 6.42, 38.11], [1.49, 2.65, 38.11], [1.12, 3.7, 36.34], [2.26, 5.38, 36.34], [1.87, 6.4, 34.54], [1.48, 2.66, 34.54], [1.14, 3.67, 32.74], [2.23, 5.36, 32.73], [1.82, 6.31, 30.84], [1.65, 2.36, 30.85], [-2.85, 10.02, 48.33], [-3.17, 6.02, 48.85], [-3.51, 6.97, 47.02], [-2.37, 8.65, 46.93], [-2.74, 9.7, 45.16], [-3.14, 5.94, 45.2], [-3.51, 6.97, 43.42], [-2.37, 8.65, 43.42], [-2.74, 9.7, 41.65], [-3.14, 5.93, 41.65], [-3.51, 6.97, 39.88], [-2.37, 8.65, 39.88], [-2.74, 9.7, 38.11], [-3.14, 5.93, 38.11], [-3.51, 6.97, 36.34], [-2.37, 8.65, 36.34], [-2.72, 9.73, 34.64], [-3.13, 5.92, 34.58], [-3.5, 7.0, 32.83], [-2.34, 8.68, 32.94], [-2.87, 10.06, 31.63], [-3.17, 6.2, 31.0], [-1.31, 5.66, 48.33], [-1.63, 1.65, 48.85], [-1.96, 2.6, 47.02], [-0.82, 4.29, 46.93], [-1.2, 5.34, 45.16], [-1.6, 1.57, 45.2], [-1.97, 2.61, 43.42], [-0.83, 4.29, 43.42], [-1.19, 5.33, 41.65], [-1.6, 1.56, 41.65], [-1.97, 2.61, 39.88], [-0.83, 4.29, 39.88], [-1.19, 5.33, 38.11], [-1.6, 1.56, 38.11], [-1.97, 2.61, 36.34], [-0.83, 4.29, 36.34], [-1.18, 5.33, 34.56], [-1.63, 1.56, 34.57], [-2.02, 2.58, 32.78], [-0.81, 4.24, 32.73], [-1.33, 5.64, 31.32], [-1.57, 1.48, 31.04], [-5.94, 8.93, 48.33], [-6.26, 4.93, 48.85], [-6.59, 5.88, 47.02], [-5.45, 7.56, 46.93], [-5.83, 8.61, 45.16], [-6.23, 4.85, 45.2], [-6.6, 5.88, 43.42], [-5.46, 7.56, 43.42], [-5.82, 8.61, 41.65], [-6.23, 4.83, 41.65], [-6.6, 5.88, 39.88], [-5.46, 7.56, 39.88], [-5.82, 8.61, 38.11], [-6.23, 4.83, 38.11], [-6.6, 5.88, 36.34], [-5.46, 7.56, 36.34], [-5.83, 8.6, 34.56], [-6.2, 4.85, 34.59], [-6.59, 5.9, 32.81], [-5.45, 7.59, 32.77], [-5.55, 8.54, 30.85], [-6.34, 5.05, 30.95]], "largest_force_eV_per_A": 0.067}, "notes_on_the_results": {"warnings": ["Alone, the slab of IrP₃ has states deep in its gap, as a face that isn't fully reconstructed does. Its bare levels, the dipole and the work may therefore be far from a real surface's, and so may the line-up where the crystals hardly bond."]}, "run_times": ["structure search with the learned potential PET-MAD and D3 (260 atoms): 440 s on 16 vCPUs (Intel Xeon).", "r²SCAN+rVV10 potentials and edges of a bulk crystal in our DFT code, 2 runs (2 to 16 atoms): 4 to 5 s each on 16 vCPUs (AMD EPYC).", "HSE06 band edges of a bulk crystal in our DFT code, 2 runs (2 to 16 atoms): 6 to 12 s each on 16 vCPUs (AMD EPYC).", "r²SCAN+rVV10 relaxation of a slab in our DFT code, 3 runs (128 to 260 atoms): 70 to 741 s each on 16 vCPUs (Intel Xeon).", "r²SCAN+rVV10 single point of a slab in our DFT code, 3 runs (128 to 260 atoms): 109 to 311 s each on 16 vCPUs (Intel Xeon)."]}